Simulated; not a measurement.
{"formula": "Rb5Zr2F13", "space_group": "C2/m", "property": "Bader charges", "method": {"name": "r²SCAN, with Bader's analysis of the density", "program": "our DFT code", "known_error": "In our tests on over 100 crystals, our DFT code's and VASP's mean charges of an element differed by 0.01 e in the median, and by about 0.3 e at most, in perchlorates, where our DFT code's match a calculation with all the electrons."}, "notes": ["A Bader charge is not an oxidation state: in a salt it's usually smaller, and in an alloy it also counts how the atoms share the space.", "Our own script averages the atoms' charges, and gives any maximum of the density on a bond between two like atoms of a non-metal or metalloid to those atoms.", "The remaining notes are on the crystal's structure and ground state.", "The gap of a halide in r²SCAN is typically 25 to 35% too narrow, by our tests."], "values": {"mean_charges_e": {"Rb": 0.92, "Zr": 2.88, "F": -0.8}, "mean_basin_volumes_Å3": {"Rb": 25.8, "Zr": 9.8, "F": 16.2}}, "structure": {"cell": {"a": 12.983, "b": 6.389, "c": 9.23, "beta": 97.83}, "sites": [["Rb", "2a", 0, 0, 0], ["Rb", "4i", 0.1529, 0, 0.4284], ["Rb", "4i", 0.2784, 0, 0.8403], ["Zr", "4i", 0.4271, 0, 0.2679], ["F", "2d", 0, 0.5, 0.5], ["F", "8j", 0.0465, 0.2922, 0.2559], ["F", "8j", 0.1309, 0.3053, 0.903], ["F", "8j", 0.1675, 0.2943, 0.6399]], "relaxed_in": "r²SCAN", "starting_structure": "a guess, made by putting other elements into another crystal's structure, and relaxing or resizing it with learned potentials"}, "ground_state": {"method": "r²SCAN", "program": "our DFT code", "energy_above_hull_meV_per_atom": 0, "magnetic_order": "none"}, "notes_on_the_results": {"notes": ["The basins leave out 5% of the cell, where the density is under 0.001 electrons per bohr³."]}, "run_times": {"this_property": ["Our DFT code, r²SCAN single point with Bader charges (20 atoms, 108 k-points): 18 s on 16 vCPUs (Intel Xeon)."]}}